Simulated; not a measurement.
{"formula": "Ti5GaAs2", "space_group": "I4/mcm", "property": "Bader charges", "method": {"name": "r²SCAN, with Bader's analysis of the density", "program": "our DFT code", "known_error": "In our tests on over 100 crystals, our DFT code's and VASP's mean charges of an element differed by 0.01 e in the median, and by about 0.3 e at most, in perchlorates, where our DFT code's match a calculation with all the electrons."}, "notes": ["Sites are numbered by element in the order of the structure's list, and are given only where an element's atoms differ by 0.05 e or more.", "A Bader charge is not an oxidation state: in a salt it's usually smaller, and in an alloy it also counts how the atoms share the space.", "Our own script averages the atoms' charges, and gives any maximum of the density on a bond between two like atoms of a non-metal or metalloid to those atoms.", "Electrons between the atoms, as in an electride, count as an atom's unless the density has a maximum there."], "structure": {"cell": {"a": 9.945, "c": 5.077}, "sites": [["Ti", "4b", 0, 0.5, 0.25], ["Ti", "16k", 0.0792, 0.2217, 0], ["Ga", "4a", 0, 0, 0.25], ["As", "8h", 0.1609, 0.6609, 0]], "relaxed_in": "r²SCAN", "starting_structure": "a guess, made by putting other elements into another crystal's structure, and relaxing or resizing it with learned potentials"}, "values": {"mean_charges_e": {"Ti": 1.02, "Ga": -1.49, "As": -1.81}, "charges_of_unlike_sites_e": {"Ti1": 0.91, "Ti2": 1.05}, "mean_basin_volumes_Å3": {"Ti": 11.9, "Ga": 19.8, "As": 23.2}}, "ground_state": {"method": "r²SCAN", "program": "our DFT code", "energy_above_hull_meV_per_atom": 0, "magnetic_order": "none"}, "run_times": {"this_property": ["Our DFT code, r²SCAN single point with Bader charges (16 atoms, 360 k-points): 49 s on 4 vCPUs (AMD EPYC)."]}}